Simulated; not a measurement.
{"material": "F-43m BeS(110) on F-43m CdSe(110)", "family": "junctions of semiconductors and insulators", "design": {"substrate": "CdSe F-43m", "film": "BeS", "fit": 1}, "method": "One abrupt interface between two stoichiometric slabs in vacuum, at 0 K, with the film strained to the substrate. Indices are on the axes of each space group's standard setting. Each crystal was relaxed beforehand in r²SCAN+rVV10 in VASP. The learned potential PET-MAD ranked its faces and endings, and with D3 chose the arrangement, and but for magnetic metals and some other magnets set the film's thinning and inner displacements and each slab's far face, which DFT holds as they are. r²SCAN+rVV10 in our DFT code (PAW, 480 eV, dipole correction) relaxed up to 6 Å on each side of the interface, and the same atoms of each slab alone, for up to three pairs of endings. The values are those of the pair with the highest work of separation less the cost of its two cuts, which is the potential's less what the bare slabs gain in DFT. Band edges are those of the unstrained bulk crystals in HSE06, plus any spin–orbit shift from r²SCAN in VASP, lined up by the atoms' potentials in each slab's middle, and followed to the interface along any field there.", "check_against_measurements": {"summary": "The valence offsets were compared with published measurements on 103 pairs, whatever face was measured, and the conduction offsets on 40, many of them derived from measured gaps. They were 0.91 and 0.93 eV off (root mean square). Half of the valence offsets were within 0.38 eV, but 19 missed by over 1 eV, and the worst by 3.9 eV. Sorted afterwards, those with a face that is said to be made neutral by a partly filled plane, or with a warning of a field, did no better than predicting no change, and those with a gap of over 6 eV were about 1.2 eV off. The work and the dipole are unchecked. About a fifth of the library was added after this comparison: most of its magnets, ordered alloys and semimetals, every crystal of over 24 atoms, and those with Pr, Nd or a noble gas.", "properties": {"valence offset": {"bar": "missed, with a mean error in a change of 0.92 eV, against a bar of 0.35 and 1.76 for predicting no change", "least_change_taken_as_resolved": "0.95 eV"}, "conduction offset": {"bar": "missed, with a mean error in a change of 0.70 eV, against a bar of 0.35 and 1.42 for predicting no change", "least_change_taken_as_resolved": "0.95 eV"}}}, "known_limit": "Our DFT code often warns that a k-mesh, which is shifted off Γ, lacks the crystal's symmetry. For 107 bulk crystals with that warning, the HSE06 gaps were within 0.1 eV of VASP's. Its effect on the slabs is untested.", "warnings": ["Nothing tests how far the two crystals would react in time, or whether this interface could be grown. Other faces, endings or oxygen contents can give very different values."], "substrate": {"formula": "CdSe", "space_group": "F-43m", "lattice_lengths_A": [6.111, 6.111, 6.111], "face": "(110)", "cells_in_the_ending": 1, "outer_planes_before_relaxing": "CdSe, CdSe at 2.2 Å", "on_the_relaxed_bare_face": "each element's outermost atom lies at a depth of 0.0 Å for Se and 0.7 Å for Cd", "hse06_gap_eV": 1.39, "r2scan_rvv10_gap_without_spin_orbit_coupling_eV": 1.01, "spin_orbit_coupling_included": true, "bare_ionisation_energy_eV": 6.18, "bare_electron_affinity_eV": 4.79}, "film": {"formula": "BeS", "space_group": "F-43m", "lattice_lengths_A": [4.865, 4.865, 4.865], "face": "(110)", "cells_in_the_ending": 1, "outer_planes_before_relaxing": "BeS, BeS at 1.7 Å", "on_the_relaxed_bare_face": "each element's outermost atom lies at a depth of 0.0 Å for S and 0.4 Å for Be", "note": "The lattice lengths are the unstrained crystal's, and the bare levels the strained film's.", "hse06_gap_eV": 4.08, "r2scan_rvv10_gap_without_spin_orbit_coupling_eV": 3.53, "spin_orbit_coupling_included": false, "bare_ionisation_energy_eV": 7.3, "bare_electron_affinity_eV": 3.22}, "fit": "3 cells of BeS(110) on 2 of CdSe(110), with [1-1-2] along [001], in 52.8 Å² and 110 atoms; the film is strained by +2.6% and +2.6% in the plane and −0.9% along its normal", "values": {"valence_offset_eV": -0.84, "conduction_offset_eV": 1.84, "work_of_separation_J_per_m2": 0.32, "shortest_distance_across_A": 2.27, "interface_dipole_eV": 0.27, "alignment": "straddling (type I), with the lower conduction edge in CdSe and the higher valence edge in CdSe"}, "standard_errors": {}, "definitions": {"valence_offset_eV": "The film's valence edge less the substrate's.", "conduction_offset_eV": "The film's conduction edge less the substrate's.", "work_of_separation_J_per_m2": "The energy to part the interface into two relaxed slabs, with the film still strained.", "shortest_distance_across_A": "The shortest distance between an atom of the substrate and one of the film.", "interface_dipole_eV": "How far joining raises the film's levels against the substrate's, from where a common vacuum level puts them."}, "search": ["the learned potential PET-MAD, with D3's dispersion, relaxed 32 placings, and has a work of separation of 0.35 J/m² for this one", "CdSe ends, before relaxing and in one cell of its face, in CdSe, CdSe at 2.2 Å", "BeS ends, before relaxing and in one cell of its face, in BeS, BeS at 1.7 Å"], "other_endings": [], "bonding": "shortest distance across 2.27 Å (Be–Se, the film's atom first); contacts within 1.17 times their covalent radii and 0.7 Å of both atoms' shortest: Be–Se 3.8 per nm² at 2.27–2.44 Å, S–Cd 3.8 per nm² at 2.62–2.65 Å", "structure": {"cell_A": [[0.0, 6.111, 0.0], [-8.642, 0.0, 0.0], [0.0, 0.0, 53.76]], "symbols": "Cd Se Cd Se Cd Se Cd Se Cd Se Cd Se Cd Se Cd Se Cd Se Cd Se Cd Se Cd Se Cd Se Cd Se Cd Se Cd Se Cd Se Cd Se Cd Se Cd Se Cd Se Cd Se Be S Be S Be S Be S Be S Be S Be S Be S Be S Be S Be S Be S Be S Be S Be S Be S Be S Be S Be S Be S Be S Be S Be S Be S Be S Be S Be S Be S Be S Be S Be S Be S Be S", "substrate_atoms": 44, "positions_from_the_learned_potential_A": [[-4.32, 0.48, 7.26], [-2.15, 1.69, 6.53], [-2.16, 3.07, 8.76], [-4.32, 4.6, 8.93], [-4.32, 0.04, 11.08], [-2.16, 1.57, 10.99], [-2.16, 3.06, 13.19], [-4.32, 4.58, 13.19], [-4.32, 0.0, 15.35], [-2.16, 1.53, 15.35], [-2.16, 3.06, 17.51], [-4.32, 4.58, 17.51], [-4.32, 0.0, 19.67], [-2.16, 1.53, 19.67], [-2.16, 3.06, 21.83], [-4.32, 4.58, 21.83], [-4.15, 6.04, 24.02], [-2.22, 1.7, 24.1], [-2.05, 3.08, 26.57], [-4.32, 4.59, 26.26], [-4.65, 0.59, 27.86], [-1.97, 0.83, 27.91], [-8.64, 0.48, 7.26], [-6.48, 1.69, 6.53], [-6.48, 3.07, 8.76], [-8.64, 4.6, 8.93], [-8.64, 0.04, 11.08], [-6.48, 1.57, 10.99], [-6.48, 3.06, 13.19], [0.0, 4.58, 13.19], [0.0, 0.0, 15.35], [-6.48, 1.53, 15.35], [-6.48, 3.06, 17.51], [0.0, 4.58, 17.51], [0.0, 0.0, 19.67], [-6.48, 1.53, 19.67], [-6.48, 3.06, 21.83], [0.0, 4.58, 21.83], [-0.13, 0.15, 23.89], [-6.42, 1.38, 23.88], [-6.47, 3.14, 25.78], [-8.63, 4.57, 25.91], [-8.13, 5.96, 28.03], [-6.79, 2.07, 28.19], [-2.09, 1.32, 46.76], [-1.18, 3.09, 47.23], [-1.89, 4.09, 45.52], [-1.15, 0.0, 45.48], [-1.89, 1.04, 43.76], [-1.16, 3.06, 43.79], [-1.88, 4.09, 42.08], [-1.15, 0.0, 42.08], [-1.88, 1.03, 40.38], [-1.15, 3.06, 40.38], [-1.88, 4.09, 38.67], [-1.15, 0.0, 38.67], [-1.88, 1.03, 36.97], [-1.15, 3.06, 36.97], [-1.88, 4.09, 35.27], [-1.15, 0.0, 35.26], [-1.86, 1.04, 33.54], [-1.16, 3.08, 33.56], [-1.8, 4.13, 31.82], [-1.15, 0.06, 31.78], [-1.97, 1.28, 30.13], [-1.13, 3.19, 30.12], [-4.97, 5.39, 46.76], [-4.06, 1.05, 47.23], [-4.77, 2.06, 45.52], [-4.03, 4.08, 45.48], [-4.77, 5.11, 43.76], [-4.04, 1.03, 43.79], [-4.76, 2.05, 42.08], [-4.03, 4.08, 42.08], [-4.76, 5.11, 40.38], [-4.03, 1.02, 40.38], [-4.76, 2.05, 38.67], [-4.03, 4.08, 38.67], [-4.76, 5.11, 36.97], [-4.03, 1.02, 36.97], [-4.76, 2.05, 35.27], [-4.03, 4.08, 35.26], [-4.77, 5.11, 33.61], [-4.03, 1.01, 33.61], [-4.84, 2.05, 31.97], [-4.01, 4.02, 31.92], [-4.94, 5.3, 30.7], [-4.07, 0.98, 30.38], [-7.85, 3.35, 46.76], [-6.94, 5.13, 47.23], [-7.65, 0.02, 45.52], [-6.91, 2.04, 45.48], [-7.65, 3.07, 43.76], [-6.92, 5.1, 43.79], [-7.64, 0.02, 42.08], [-6.92, 2.04, 42.08], [-7.64, 3.07, 40.38], [-6.92, 5.1, 40.38], [-7.64, 0.02, 38.67], [-6.92, 2.04, 38.67], [-7.64, 3.07, 36.97], [-6.92, 5.1, 36.97], [-7.64, 0.02, 35.27], [-6.92, 2.04, 35.26], [-7.67, 3.06, 33.58], [-6.92, 5.09, 33.56], [-7.68, 0.0, 31.86], [-6.95, 2.01, 31.88], [-7.69, 3.06, 30.23], [-6.91, 5.02, 30.18]], "relaxed_positions_A": [[-4.32, 0.48, 7.26], [-2.15, 1.69, 6.53], [-2.16, 3.07, 8.76], [-4.32, 4.6, 8.93], [-4.32, 0.04, 11.08], [-2.16, 1.57, 10.99], [-2.16, 3.06, 13.19], [-4.32, 4.58, 13.19], [-4.32, 0.0, 15.35], [-2.16, 1.53, 15.35], [-2.16, 3.06, 17.51], [-4.32, 4.58, 17.51], [-4.32, 0.0, 19.67], [-2.16, 1.53, 19.67], [-2.16, 3.06, 21.83], [-4.32, 4.58, 21.83], [-4.17, 6.03, 24.03], [-2.22, 1.69, 24.09], [-2.05, 3.06, 26.51], [-4.32, 4.58, 26.26], [-4.63, 0.6, 27.85], [-1.96, 0.84, 27.92], [-8.64, 0.48, 7.26], [-6.48, 1.69, 6.53], [-6.48, 3.07, 8.76], [-8.64, 4.6, 8.93], [-8.64, 0.04, 11.08], [-6.48, 1.57, 10.99], [-6.48, 3.06, 13.19], [0.0, 4.58, 13.19], [0.0, 0.0, 15.35], [-6.48, 1.53, 15.35], [-6.48, 3.06, 17.51], [0.0, 4.58, 17.51], [0.0, 0.0, 19.67], [-6.48, 1.53, 19.67], [-6.48, 3.06, 21.83], [0.0, 4.58, 21.83], [-0.13, 0.15, 23.88], [-6.42, 1.38, 23.88], [-6.46, 3.13, 25.79], [-8.62, 4.56, 25.9], [-8.13, 5.95, 28.03], [-6.79, 2.06, 28.2], [-2.09, 1.32, 46.79], [-1.19, 3.09, 47.26], [-1.89, 4.09, 45.55], [-1.16, 0.0, 45.51], [-1.89, 1.04, 43.79], [-1.16, 3.07, 43.82], [-1.89, 4.09, 42.11], [-1.16, 0.0, 42.11], [-1.89, 1.04, 40.41], [-1.16, 3.06, 40.41], [-1.89, 4.09, 38.7], [-1.16, 0.0, 38.7], [-1.89, 1.04, 37.0], [-1.16, 3.06, 37.0], [-1.89, 4.09, 35.29], [-1.16, 0.0, 35.29], [-1.87, 1.04, 33.56], [-1.16, 3.08, 33.59], [-1.8, 4.13, 31.84], [-1.16, 0.06, 31.8], [-1.97, 1.28, 30.14], [-1.12, 3.19, 30.14], [-4.97, 5.39, 46.79], [-4.07, 1.05, 47.26], [-4.77, 2.06, 45.55], [-4.04, 4.08, 45.51], [-4.77, 5.11, 43.79], [-4.05, 1.03, 43.82], [-4.77, 2.05, 42.11], [-4.04, 4.08, 42.11], [-4.77, 5.11, 40.41], [-4.04, 1.02, 40.41], [-4.77, 2.05, 38.7], [-4.04, 4.08, 38.7], [-4.77, 5.11, 37.0], [-4.04, 1.02, 37.0], [-4.77, 2.05, 35.29], [-4.04, 4.08, 35.29], [-4.77, 5.11, 33.63], [-4.04, 1.01, 33.63], [-4.84, 2.05, 31.97], [-4.01, 4.02, 31.93], [-4.94, 5.3, 30.7], [-4.07, 0.97, 30.38], [-7.85, 3.35, 46.79], [-6.95, 5.13, 47.26], [-7.65, 0.02, 45.55], [-6.92, 2.04, 45.51], [-7.65, 3.08, 43.79], [-6.93, 5.1, 43.82], [-7.65, 0.02, 42.11], [-6.92, 2.04, 42.11], [-7.65, 3.07, 40.41], [-6.92, 5.1, 40.41], [-7.65, 0.02, 38.7], [-6.92, 2.04, 38.7], [-7.65, 3.07, 37.0], [-6.92, 5.1, 37.0], [-7.65, 0.02, 35.29], [-6.92, 2.04, 35.29], [-7.67, 3.06, 33.6], [-6.93, 5.09, 33.59], [-7.69, 0.0, 31.88], [-6.95, 2.01, 31.9], [-7.69, 3.05, 30.24], [-6.91, 5.02, 30.19]], "largest_force_eV_per_A": 0.02}, "run_times": ["structure search with the learned potential PET-MAD and D3 (110 atoms): 341 s on 16 vCPUs (AMD EPYC).", "r²SCAN+rVV10 potentials and edges of a bulk crystal in our DFT code, 2 runs (2 atoms): 4 to 6 s each on 16 vCPUs (AMD EPYC, Intel Xeon).", "HSE06 band edges of a bulk crystal in our DFT code, 2 runs (2 atoms): 6 to 11 s each on 16 vCPUs (AMD EPYC, Intel Xeon).", "r²SCAN+rVV10 relaxation of a slab in our DFT code, 3 runs (44 to 110 atoms): 48 to 230 s each on 16 vCPUs (AMD EPYC).", "r²SCAN+rVV10 single point of a slab in our DFT code, 3 runs (44 to 110 atoms): 23 to 135 s each on 16 vCPUs (AMD EPYC)."]}